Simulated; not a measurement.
{"material": "C2/c ZnSiO₃(110) on P2₁3 RuSi(100)", "family": "junctions of semiconductors and insulators", "design": {"substrate": "RuSi", "film": "ZnSiO3", "fit": 1}, "method": "One abrupt interface between two stoichiometric slabs in vacuum, at 0 K, with the film strained to the substrate. Indices are on the axes of each space group's standard setting. Each crystal was relaxed beforehand in r²SCAN+rVV10 in VASP. The learned potential PET-MAD ranked its faces and endings, and with D3 chose the arrangement, and but for magnetic metals and some other magnets set the film's thinning and inner displacements and each slab's far face, which DFT holds as they are. r²SCAN+rVV10 in our DFT code (PAW, 480 eV, dipole correction) relaxed up to 6 Å on each side of the interface, and the same atoms of each slab alone, for up to three pairs of endings. The values are those of the pair with the highest work of separation less the cost of its two cuts, which is the potential's less what the bare slabs gain in DFT. Band edges are those of the unstrained bulk crystals in HSE06, plus any spin–orbit shift from r²SCAN in VASP, lined up by the atoms' potentials in each slab's middle, and followed to the interface along any field there.", "check_against_measurements": {"summary": "The valence offsets were compared with published measurements on 103 pairs, whatever face was measured, and the conduction offsets on 40, many of them derived from measured gaps. They were 0.91 and 0.93 eV off (root mean square). Half of the valence offsets were within 0.38 eV, but 19 missed by over 1 eV, and the worst by 3.9 eV. Sorted afterwards, those with a face that is said to be made neutral by a partly filled plane, or with a warning of a field, did no better than predicting no change, and those with a gap of over 6 eV were about 1.2 eV off. The work and the dipole are unchecked. About a fifth of the library was added after this comparison: most of its magnets, ordered alloys and semimetals, every crystal of over 24 atoms, and those with Pr, Nd or a noble gas.", "properties": {"valence offset": {"bar": "missed, with a mean error in a change of 0.92 eV, against a bar of 0.35 and 1.76 for predicting no change", "least_change_taken_as_resolved": "0.95 eV"}, "conduction offset": {"bar": "missed, with a mean error in a change of 0.70 eV, against a bar of 0.35 and 1.42 for predicting no change", "least_change_taken_as_resolved": "0.95 eV"}}}, "warnings": ["Nothing tests how far the two crystals would react in time, or whether this interface could be grown. Other faces, endings or oxygen contents can give very different values."], "caution": "Some of these results are doubtful; see the notes after them.", "substrate": {"formula": "RuSi", "space_group": "P2_13", "lattice_lengths_A": [4.701, 4.701, 4.701], "face": "(100)", "cells_in_the_ending": 1, "outer_planes_before_relaxing": "RuSi, RuSi at 1.1 Å, RuSi at 2.4 Å", "on_the_relaxed_bare_face": "each element's outermost atom lies at a depth of 0.0 Å for Ru and 0.1 Å for Si", "hse06_gap_eV": 0.7, "r2scan_rvv10_gap_without_spin_orbit_coupling_eV": 0.3, "spin_orbit_coupling_included": true, "bare_ionisation_energy_eV": 4.98, "bare_electron_affinity_eV": 4.28}, "film": {"formula": "ZnSiO3", "space_group": "C2/c", "lattice_lengths_A": [9.714, 9.108, 5.284], "face": "(110)", "cells_in_the_ending": 1, "outer_planes_before_relaxing": "O, ZnO at 0.5 Å, ZnSiO at 1.2 Å, O at 1.9 Å", "on_the_relaxed_bare_face": "each element's outermost atom lies at a depth of 0.0 Å for O, 0.6 Å for Zn and 0.9 Å for Si", "note": "The lattice lengths are the unstrained crystal's, and the bare levels the strained film's.", "hse06_gap_eV": 5.55, "r2scan_rvv10_gap_without_spin_orbit_coupling_eV": 4.15, "spin_orbit_coupling_included": true, "bare_ionisation_energy_eV": 9.21, "bare_electron_affinity_eV": 3.66}, "fit": "2 cells of ZnSiO₃(110) on 3 of RuSi(100), with [1-10] along [011], in 66.3 Å² and 240 atoms; the film is strained by +1.8% and −4.1% in the plane and +1.4% along its normal", "values": {"valence_offset_eV": -3.67, "conduction_offset_eV": 1.18, "work_of_separation_J_per_m2": 1.34, "shortest_distance_across_A": 1.75, "interface_dipole_eV": 0.56, "alignment": "straddling (type I), with the lower conduction edge in RuSi and the higher valence edge in RuSi"}, "standard_errors": {}, "definitions": {"valence_offset_eV": "The film's valence edge less the substrate's.", "conduction_offset_eV": "The film's conduction edge less the substrate's.", "work_of_separation_J_per_m2": "The energy to part the interface into two relaxed slabs, with the film still strained.", "shortest_distance_across_A": "The shortest distance between an atom of the substrate and one of the film.", "interface_dipole_eV": "How far joining raises the film's levels against the substrate's, from where a common vacuum level puts them."}, "search": ["the learned potential PET-MAD, with D3's dispersion, relaxed 32 placings, and has a work of separation of 1.50 J/m² for this one", "RuSi ends, before relaxing and in one cell of its face, in RuSi, RuSi at 1.1 Å, RuSi at 2.4 Å", "ZnSiO₃ ends, before relaxing and in one cell of its face, in O, ZnO at 0.5 Å, ZnSiO at 1.2 Å, O at 1.9 Å"], "other_endings": [], "bonding": "shortest distance across 1.75 Å (O–Si, the film's atom first); contacts within 1.17 times their covalent radii and 0.7 Å of both atoms' shortest: O–Si 3.0 per nm² at 1.75–1.92 Å, O–Ru 6.0 per nm² at 2.15–2.29 Å, Zn–Si 4.5 per nm² at 2.54–2.66 Å, Zn–Ru 7.5 per nm² at 2.60–2.88 Å, Si–Ru 1.5 per nm² at 2.72 Å", "structure": {"cell_A": [[4.701, 4.701, 0.0], [-9.402, 4.701, 0.0], [0.0, 0.0, 56.0]], "symbols": "Ru Si Si Ru Ru Si Si Ru Ru Si Si Ru Ru Si Si Ru Ru Si Si Ru Ru Si Si Ru Ru Si Si Ru Ru Si Si Ru Ru Si Si Ru Ru Si Si Ru Ru Si Si Ru Ru Si Si Ru Ru Si Si Ru Ru Si Si Ru Ru Si Si Ru Ru Si Si Ru Ru Si Si Ru Ru Si Si Ru Ru Si Si Ru Ru Si Si Ru Ru Si Si Ru Ru Si Si Ru Ru Si Si Ru Ru Si Si Ru Ru Si Si Ru Ru Si Si Ru Ru Si Si Ru Ru Si Si Ru Ru Si Si Ru Ru Si Si Ru O Zn O O Si Zn O O O Si Si O O O Zn Si O O Zn O O Zn O O Si Zn O O O Si Si O O O Zn Si O O Zn O O Zn O O Si Zn O O O Si Si O O O Zn Si O O Zn O O Zn O O Si Zn O O O Si Si O O O Zn Si O O Zn O O Zn O O Si Zn O O O Si Si O O O Zn Si O O Zn O O Zn O O Si Zn O O O Si Si O O O Zn Si O O Zn O", "substrate_atoms": 120, "positions_from_the_learned_potential_A": [[-4.21, 6.71, 6.83], [-1.82, 7.5, 6.86], [-4.28, 9.04, 7.56], [-1.85, 5.18, 7.71], [-2.86, 7.62, 9.05], [-0.42, 6.64, 9.05], [-2.75, 5.13, 9.93], [-5.25, 4.15, 10.07], [-4.15, 6.49, 11.29], [-1.93, 7.47, 11.44], [-4.29, 8.99, 12.26], [-1.79, 5.27, 12.41], [-2.92, 7.62, 13.63], [-0.41, 6.64, 13.78], [-2.76, 5.11, 14.61], [-5.27, 4.14, 14.76], [-4.14, 6.49, 15.98], [-1.94, 7.46, 16.13], [-4.29, 8.99, 16.96], [-1.79, 5.27, 17.11], [-2.92, 7.62, 18.33], [-0.41, 6.64, 18.48], [-2.76, 5.11, 19.31], [-5.27, 4.14, 19.46], [-4.14, 6.49, 20.68], [-1.94, 7.46, 20.83], [-4.29, 8.99, 21.66], [-1.79, 5.27, 21.81], [-2.92, 7.62, 23.03], [-0.41, 6.64, 23.19], [-2.76, 5.12, 24.0], [-5.26, 4.15, 24.15], [-4.11, 6.46, 25.38], [-1.94, 7.48, 25.53], [-4.32, 9.0, 26.38], [-1.74, 5.3, 26.57], [-2.89, 7.61, 27.69], [-0.35, 6.69, 27.95], [-3.05, 5.27, 28.51], [-5.21, 4.28, 28.74], [0.49, 2.01, 6.83], [-6.52, 7.5, 6.86], [0.42, 4.34, 7.56], [-6.55, 5.18, 7.71], [1.84, 2.91, 9.05], [-5.13, 6.64, 9.05], [-7.45, 5.13, 9.93], [-5.25, 8.85, 10.07], [0.55, 1.79, 11.29], [-6.64, 7.47, 11.44], [0.41, 4.29, 12.26], [-6.49, 5.27, 12.41], [1.79, 2.92, 13.63], [-5.11, 6.64, 13.78], [-7.46, 5.11, 14.61], [4.14, 4.14, 14.76], [0.56, 1.79, 15.98], [2.76, 2.76, 16.13], [0.41, 4.29, 16.96], [-6.49, 5.27, 17.11], [1.79, 2.92, 18.33], [-5.11, 6.64, 18.48], [-7.46, 5.11, 19.31], [4.14, 4.14, 19.46], [0.56, 1.79, 20.68], [2.76, 2.76, 20.83], [0.41, 4.29, 21.66], [-6.49, 5.27, 21.81], [1.79, 2.92, 23.03], [-5.11, 6.64, 23.19], [-7.47, 5.11, 24.01], [-5.24, 8.82, 24.14], [0.54, 1.79, 25.38], [2.75, 2.77, 25.5], [0.4, 4.27, 26.42], [-6.51, 5.3, 26.46], [1.8, 2.83, 27.77], [-5.12, 6.67, 27.93], [-7.61, 5.19, 28.68], [4.1, 4.34, 28.55], [0.49, 6.71, 6.83], [-1.82, 2.8, 6.86], [-4.28, 4.34, 7.56], [2.85, 5.18, 7.71], [-2.86, 2.91, 9.05], [-0.42, 1.94, 9.05], [1.95, 5.13, 9.93], [-0.55, 4.15, 10.07], [0.55, 6.49, 11.29], [-1.93, 2.77, 11.44], [-4.29, 4.29, 12.26], [2.92, 5.27, 12.41], [-2.92, 2.92, 13.63], [-0.41, 1.94, 13.78], [1.94, 5.11, 14.61], [-0.56, 4.14, 14.76], [0.56, 6.49, 15.98], [-1.94, 2.76, 16.13], [-4.29, 4.29, 16.96], [2.92, 5.27, 17.11], [-2.92, 2.92, 18.33], [-0.41, 1.94, 18.48], [1.94, 5.11, 19.31], [-0.56, 4.14, 19.46], [0.56, 6.49, 20.68], [-1.94, 2.76, 20.83], [-4.29, 4.29, 21.66], [2.92, 5.27, 21.81], [-2.92, 2.92, 23.03], [-0.41, 1.94, 23.19], [1.91, 5.12, 23.99], [-0.57, 4.16, 24.18], [0.53, 6.52, 25.37], [-1.96, 2.79, 25.48], [-4.33, 4.26, 26.38], [2.79, 5.25, 26.31], [-2.82, 2.87, 27.67], [-0.46, 1.98, 27.8], [1.78, 5.24, 28.46], [-0.41, 4.36, 28.9], [0.53, 5.44, 49.17], [-0.58, 4.0, 48.56], [-1.73, 2.17, 48.71], [-1.64, 7.54, 47.71], [1.6, 6.11, 48.21], [-2.81, 6.01, 47.48], [-3.78, 2.44, 47.13], [-1.48, 4.73, 46.93], [2.31, 4.91, 47.23], [-5.09, 3.34, 46.85], [-1.57, 4.22, 45.4], [-1.43, 2.58, 45.38], [-5.38, 3.13, 45.27], [-3.02, 4.75, 44.89], [0.47, 6.62, 44.41], [-1.28, 1.41, 44.23], [-0.54, 4.86, 44.31], [1.97, 5.71, 43.7], [0.99, 3.9, 43.5], [-2.65, 6.7, 43.09], [-4.8, 2.7, 42.58], [-1.39, 5.51, 42.17], [-2.37, 3.7, 41.98], [0.16, 4.52, 41.47], [-3.8, 3.24, 41.42], [-0.86, 2.78, 41.29], [-4.44, 4.54, 40.68], [-1.99, 6.37, 40.35], [-3.59, 2.02, 40.34], [1.14, 5.1, 40.3], [-2.34, 5.85, 38.86], [-2.31, 4.22, 38.82], [0.79, 4.57, 38.81], [-1.47, 1.7, 38.48], [-5.04, 3.46, 37.87], [-2.1, 3.0, 37.74], [-1.36, 6.42, 37.69], [-3.53, 2.54, 37.18], [0.19, 5.44, 36.99], [-1.1, 3.54, 36.58], [1.45, 4.24, 36.07], [-2.19, 7.05, 35.65], [-3.19, 5.25, 35.48], [-0.64, 6.06, 34.9], [-4.6, 4.74, 34.9], [-1.68, 4.34, 34.79], [1.82, 5.99, 34.06], [-0.43, 3.34, 33.78], [-4.3, 3.52, 33.85], [0.35, 6.59, 33.74], [-0.7, 2.77, 32.3], [-3.07, 5.66, 32.46], [-0.02, 6.15, 32.22], [-2.24, 3.17, 31.86], [1.06, 5.17, 31.02], [-3.02, 4.49, 31.35], [0.2, 3.33, 31.06], [-4.48, 4.1, 30.82], [-0.79, 6.89, 30.46], [-2.22, 5.17, 30.06], [-6.52, 5.44, 49.17], [-7.64, 4.0, 48.56], [-4.08, 6.87, 48.71], [0.71, 2.84, 47.71], [-5.45, 6.11, 48.21], [-0.46, 1.31, 47.48], [-6.13, 7.14, 47.13], [-8.53, 4.73, 46.93], [-4.74, 4.91, 47.23], [1.96, 3.34, 46.85], [-3.92, 8.92, 45.4], [-3.78, 7.28, 45.38], [1.67, 3.13, 45.27], [4.03, 4.75, 44.89], [-6.59, 6.62, 44.41], [-3.63, 6.11, 44.23], [-7.59, 4.86, 44.31], [-5.08, 5.71, 43.7], [-6.06, 3.9, 43.5], [-0.3, 2.0, 43.09], [2.25, 2.7, 42.58], [-8.44, 5.51, 42.17], [-4.72, 8.4, 41.98], [-6.89, 4.52, 41.47], [-6.15, 7.94, 41.42], [-3.21, 7.49, 41.29], [2.62, 4.54, 40.68], [0.36, 1.67, 40.35], [-5.95, 6.73, 40.34], [-5.92, 5.1, 40.3], [0.01, 1.14, 38.86], [-4.66, 8.92, 38.82], [-6.26, 4.57, 38.81], [-3.82, 6.4, 38.48], [2.01, 3.46, 37.87], [-4.45, 7.7, 37.74], [0.99, 1.72, 37.69], [-5.88, 7.24, 37.18], [-6.86, 5.44, 36.99], [-3.45, 8.24, 36.58], [-5.6, 4.24, 36.07], [0.16, 2.35, 35.65], [-0.85, 0.6, 35.51], [-7.74, 6.07, 34.82], [2.46, 4.77, 34.92], [-4.05, 9.05, 34.83], [-5.27, 5.96, 34.06], [-2.86, 7.87, 33.95], [2.79, 3.54, 33.89], [-6.7, 6.63, 33.7], [-3.16, 7.3, 32.5], [-0.48, 1.15, 32.42], [-7.03, 6.29, 32.15], [-4.61, 7.9, 32.08], [-6.27, 4.95, 31.05], [4.28, 4.59, 31.43], [-2.15, 7.85, 31.4], [2.77, 4.31, 30.96], [1.93, 2.57, 30.38], [-8.82, 4.98, 30.19]], "relaxed_positions_A": [[-4.21, 6.71, 6.83], [-1.82, 7.5, 6.86], [-4.28, 9.04, 7.56], [-1.85, 5.18, 7.71], [-2.86, 7.62, 9.05], [-0.42, 6.64, 9.05], [-2.75, 5.13, 9.93], [-5.25, 4.15, 10.07], [-4.15, 6.49, 11.29], [-1.93, 7.47, 11.44], [-4.29, 8.99, 12.26], [-1.79, 5.27, 12.41], [-2.92, 7.62, 13.63], [-0.41, 6.64, 13.78], [-2.76, 5.11, 14.61], [-5.27, 4.14, 14.76], [-4.14, 6.49, 15.98], [-1.94, 7.46, 16.13], [-4.29, 8.99, 16.96], [-1.79, 5.27, 17.11], [-2.92, 7.62, 18.33], [-0.41, 6.64, 18.48], [-2.76, 5.11, 19.31], [-5.27, 4.14, 19.46], [-4.14, 6.49, 20.68], [-1.94, 7.46, 20.83], [-4.29, 8.99, 21.66], [-1.79, 5.27, 21.81], [-2.92, 7.62, 23.03], [-0.41, 6.64, 23.19], [-2.76, 5.12, 24.02], [-5.27, 4.14, 24.16], [-4.12, 6.48, 25.38], [-1.96, 7.5, 25.56], [-4.31, 9.01, 26.4], [-1.74, 5.3, 26.56], [-2.96, 7.61, 27.73], [-0.39, 6.69, 27.94], [-3.06, 5.27, 28.53], [-5.19, 4.25, 28.78], [0.49, 2.01, 6.83], [-6.52, 7.5, 6.86], [0.42, 4.34, 7.56], [-6.55, 5.18, 7.71], [1.84, 2.91, 9.05], [-5.13, 6.64, 9.05], [-7.45, 5.13, 9.93], [-5.25, 8.85, 10.07], [0.55, 1.79, 11.29], [-6.64, 7.47, 11.44], [0.41, 4.29, 12.26], [-6.49, 5.27, 12.41], [1.79, 2.92, 13.63], [-5.11, 6.64, 13.78], [-7.46, 5.11, 14.61], [4.14, 4.14, 14.76], [0.56, 1.79, 15.98], [2.76, 2.76, 16.13], [0.41, 4.29, 16.96], [-6.49, 5.27, 17.11], [1.79, 2.92, 18.33], [-5.11, 6.64, 18.48], [-7.46, 5.11, 19.31], [4.14, 4.14, 19.46], [0.56, 1.79, 20.68], [2.76, 2.76, 20.83], [0.41, 4.29, 21.66], [-6.49, 5.27, 21.81], [1.79, 2.92, 23.03], [-5.11, 6.64, 23.19], [-7.47, 5.11, 24.03], [-5.25, 8.82, 24.14], [0.53, 1.78, 25.37], [2.75, 2.77, 25.53], [0.42, 4.27, 26.37], [-6.5, 5.3, 26.48], [1.73, 2.81, 27.79], [-5.17, 6.69, 28.02], [-7.52, 5.14, 28.71], [3.9, 4.34, 28.78], [0.49, 6.71, 6.83], [-1.82, 2.8, 6.86], [-4.28, 4.34, 7.56], [2.85, 5.18, 7.71], [-2.86, 2.91, 9.05], [-0.42, 1.94, 9.05], [1.95, 5.13, 9.93], [-0.55, 4.15, 10.07], [0.55, 6.49, 11.29], [-1.93, 2.77, 11.44], [-4.29, 4.29, 12.26], [2.92, 5.27, 12.41], [-2.92, 2.92, 13.63], [-0.41, 1.94, 13.78], [1.94, 5.11, 14.61], [-0.56, 4.14, 14.76], [0.56, 6.49, 15.98], [-1.94, 2.76, 16.13], [-4.29, 4.29, 16.96], [2.92, 5.27, 17.11], [-2.92, 2.92, 18.33], [-0.41, 1.94, 18.48], [1.94, 5.11, 19.31], [-0.56, 4.14, 19.46], [0.56, 6.49, 20.68], [-1.94, 2.76, 20.83], [-4.29, 4.29, 21.66], [2.92, 5.27, 21.81], [-2.92, 2.92, 23.03], [-0.41, 1.94, 23.19], [1.93, 5.11, 24.01], [-0.57, 4.15, 24.17], [0.54, 6.51, 25.36], [-1.95, 2.76, 25.49], [-4.31, 4.28, 26.39], [2.84, 5.22, 26.35], [-2.83, 2.87, 27.66], [-0.51, 1.94, 27.88], [1.73, 5.26, 28.45], [-0.39, 4.37, 28.97], [0.57, 5.38, 49.2], [-0.54, 3.94, 48.59], [-1.69, 2.11, 48.74], [-1.59, 7.49, 47.74], [1.64, 6.05, 48.24], [-2.77, 5.96, 47.51], [-3.73, 2.39, 47.16], [-1.43, 4.68, 46.96], [2.36, 4.86, 47.27], [-5.04, 3.28, 46.88], [-1.52, 4.17, 45.43], [-1.39, 2.53, 45.41], [-5.33, 3.07, 45.3], [-2.98, 4.7, 44.92], [0.51, 6.56, 44.44], [-1.24, 1.35, 44.27], [-0.49, 4.8, 44.34], [2.02, 5.65, 43.73], [1.04, 3.84, 43.53], [-2.61, 6.65, 43.13], [-4.76, 2.65, 42.61], [-1.34, 5.46, 42.2], [-2.33, 3.65, 42.01], [0.21, 4.47, 41.5], [-3.76, 3.18, 41.45], [-0.82, 2.73, 41.32], [-4.39, 4.48, 40.71], [-1.95, 6.32, 40.38], [-3.55, 1.97, 40.38], [1.18, 5.04, 40.33], [-2.29, 5.79, 38.89], [-2.26, 4.16, 38.85], [0.84, 4.52, 38.84], [-1.42, 1.64, 38.52], [-5.0, 3.4, 37.91], [-2.05, 2.95, 37.77], [-1.31, 6.36, 37.72], [-3.49, 2.49, 37.21], [0.24, 5.38, 37.02], [-1.06, 3.48, 36.61], [1.5, 4.18, 36.1], [-2.14, 6.99, 35.69], [-3.15, 5.19, 35.52], [-0.59, 6.0, 34.97], [-4.55, 4.69, 34.93], [-1.63, 4.29, 34.82], [1.88, 5.98, 34.15], [-0.4, 3.25, 33.84], [-4.27, 3.47, 33.88], [0.4, 6.54, 33.79], [-0.66, 2.7, 32.35], [-3.02, 5.59, 32.51], [0.04, 6.06, 32.29], [-2.18, 3.11, 31.88], [1.14, 5.12, 31.04], [-2.99, 4.42, 31.38], [0.27, 3.28, 31.15], [-4.45, 4.02, 30.89], [-0.73, 6.81, 30.46], [-2.24, 5.11, 30.07], [-6.48, 5.38, 49.2], [-7.59, 3.94, 48.59], [-4.04, 6.81, 48.74], [0.76, 2.79, 47.74], [-5.41, 6.05, 48.24], [-0.41, 1.25, 47.51], [-6.08, 7.09, 47.16], [-8.49, 4.68, 46.96], [-4.7, 4.86, 47.27], [2.01, 3.28, 46.88], [-3.87, 8.87, 45.43], [-3.74, 7.23, 45.41], [1.72, 3.07, 45.3], [4.08, 4.7, 44.92], [-6.54, 6.56, 44.44], [-3.59, 6.05, 44.27], [-7.54, 4.8, 44.34], [-5.04, 5.65, 43.73], [-6.01, 3.84, 43.53], [-0.26, 1.95, 43.13], [2.3, 2.65, 42.61], [-8.39, 5.46, 42.2], [-4.68, 8.35, 42.01], [-6.85, 4.47, 41.5], [-6.11, 7.89, 41.45], [-3.17, 7.43, 41.32], [2.66, 4.48, 40.71], [0.4, 1.62, 40.38], [-5.9, 6.67, 40.38], [-5.87, 5.04, 40.33], [0.06, 1.09, 38.89], [-4.61, 8.86, 38.85], [-6.22, 4.52, 38.84], [-3.77, 6.35, 38.52], [2.05, 3.4, 37.91], [-4.4, 7.65, 37.77], [1.04, 1.66, 37.72], [-5.84, 7.19, 37.21], [-6.81, 5.38, 37.02], [-3.41, 8.18, 36.61], [-5.56, 4.18, 36.1], [0.21, 2.29, 35.69], [-0.79, 0.51, 35.55], [-7.68, 6.03, 34.87], [2.51, 4.72, 34.95], [-3.99, 9.0, 34.85], [-5.22, 5.94, 34.12], [-2.8, 7.81, 33.99], [2.8, 3.51, 33.89], [-6.65, 6.59, 33.73], [-3.1, 7.22, 32.53], [-0.46, 1.08, 32.45], [-6.99, 6.22, 32.18], [-4.55, 7.84, 32.12], [-6.23, 4.87, 31.07], [4.39, 4.53, 31.45], [-2.08, 7.76, 31.44], [2.91, 4.25, 30.84], [1.93, 2.48, 30.36], [-8.72, 4.95, 30.2]], "largest_force_eV_per_A": 0.07}, "notes_on_the_results": {"warnings": ["Alone, the slab of RuSi has states deep in its gap, as a face that isn't fully reconstructed does. Its bare levels, the dipole and the work may therefore be far from a real surface's, and so may the line-up where the crystals hardly bond.", "The joined cell has next to no gap in r²SCAN, so the offsets depend on how the states there are filled."]}, "run_times": ["structure search with the learned potential PET-MAD and D3 (240 atoms): 619 s on 16 vCPUs (AMD EPYC).", "r²SCAN+rVV10 potentials and edges of a bulk crystal in our DFT code, 2 runs (8 to 20 atoms): 6 to 7 s each on 16 vCPUs (AMD EPYC).", "HSE06 band edges of a bulk crystal in our DFT code, 2 runs (8 to 20 atoms): 9 to 13 s each on 16 vCPUs (AMD EPYC).", "r²SCAN+rVV10 relaxation of a slab in our DFT code, 3 runs (120 to 240 atoms): 91 to 2,789 s each on 16 vCPUs (AMD EPYC).", "r²SCAN+rVV10 single point of a slab in our DFT code, 3 runs (120 to 240 atoms): 48 to 419 s each on 16 vCPUs (AMD EPYC)."]}